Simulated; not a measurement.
{"series": "Adsorption of WF6 on wurtzite ZnO(10-10)", "what_changes": "how the surface is ended", "about": "These values are gathered from the members' own records, and the series may have further members that aren't given here. A pair of members is compared in the methods that have both. The methods disagree on it if two put it in opposite orders, each by more than any stated margin, and it's otherwise too close to tell if one is within that margin. Signs are counted likewise. A percentage is null where the mean size is within the margin. Agreement between methods doesn't show that they're right.", "quantities": [{"quantity": "adsorption energy, in eV", "methods_and_checks": ["Plane-wave PAW DFT, with one adsorbate in a periodic slab's cell. A learned potential proposed the poses, r²SCAN+rVV10 relaxed the best, and the other functionals took its lowest structure, which they relaxed again on metals and left as it was elsewhere, so another form may be lower in them. Each value is for the lowest structure found in which the adsorbate stays whole, counted from the clean slab and the free adsorbate, and is negative for binding. A member that reacted in every start, or in effect in its lowest structure, is missing. Reactions weren't searched for and no barrier was calculated, so a member with no remark on a lower product may be only metastable too. Members can also differ in their cell, as each one's coverage shows, and unlike surfaces in their slab's thickness and in how fully they're ended."], "members": [{"member": "bare wurtzite ZnO(10-10)", "note": "0.7 per nm²; W bonded to the surface's O at 1.83 Å, with 1 Zn–O bond of the slab opened; its class is unchecked against measurements", "r²SCAN+rVV10": -2.15, "rev-vdW-DF2": -1.55, "RPBE-D3": -1.39, "HSE06-D3": -2.07, "ωB97M-V": -2.26}, {"member": "fluorinated wurtzite ZnO(10-10), with 11.9 F per nm²", "note": "0.7 per nm²; W bonded to the surface's O at 1.86 Å, with 1 Zn–O bond of the slab opened; counted from a metastable form of the clean slab; the search also met a lower product of a reaction, at -1.20 eV in r²SCAN+rVV10; its class is unchecked against measurements", "r²SCAN+rVV10": -1.01, "rev-vdW-DF2": -0.08, "RPBE-D3": 0.64, "HSE06-D3": -0.53, "ωB97M-V": -0.83}, {"member": "hydroxylated wurtzite ZnO(10-10), with 3.0 terminal OH, 3.0 bridging OH and 3.0 H₂O per nm²", "note": "0.7 per nm²; W bonded to the surface's O at 1.77 Å, hydrogen-bonded, with 2 O–H bonds of the slab opened; its class is unchecked against measurements", "r²SCAN+rVV10": -1.82, "rev-vdW-DF2": -1.26, "RPBE-D3": -1.05, "HSE06-D3": -1.69, "ωB97M-V": -1.89}], "agreement": {"margin": 0.05, "all methods": {"on_each_member's_sign": {"agree": 2, "disagree": 1}, "on_each_pair's_order": {"agree": 3, "disagree": 0}}, "rev-vdW-DF2 against r²SCAN+rVV10": {"on_each_member's_sign": {"agree": 3, "disagree": 0}, "on_each_pair's_order": {"agree": 3, "disagree": 0}, "mean_difference": 0.697, "mean_absolute_difference_as_percent_of_the_mean_size": 42.0, "mean_absolute_difference_in_changes_between_members_as_percent_of_their_mean_size": 32.5}, "RPBE-D3 against r²SCAN+rVV10": {"on_each_member's_sign": {"agree": 2, "disagree": 1}, "on_each_pair's_order": {"agree": 3, "disagree": 0}, "mean_difference": 1.06, "mean_absolute_difference_as_percent_of_the_mean_size": 63.9, "mean_absolute_difference_in_changes_between_members_as_percent_of_their_mean_size": 78.1}, "HSE06-D3 against r²SCAN+rVV10": {"on_each_member's_sign": {"agree": 3, "disagree": 0}, "on_each_pair's_order": {"agree": 3, "disagree": 0}, "mean_difference": 0.23, "mean_absolute_difference_as_percent_of_the_mean_size": 13.9, "mean_absolute_difference_in_changes_between_members_as_percent_of_their_mean_size": 35.1}, "ωB97M-V against r²SCAN+rVV10": {"on_each_member's_sign": {"agree": 3, "disagree": 0}, "on_each_pair's_order": {"agree": 3, "disagree": 0}, "mean_difference": 0.0, "mean_absolute_difference_as_percent_of_the_mean_size": 7.2, "mean_absolute_difference_in_changes_between_members_as_percent_of_their_mean_size": 25.4}}}]}